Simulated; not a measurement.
{"subject": "Segregation of Ga to the Σ13 (510)[001] symmetric tilt boundary of Mo (bcc)", "series": ["Guests at the Σ13 (510)[001] symmetric tilt boundary of Mo (bcc), in which the guest changes", "Ga at the grain boundaries of Mo (bcc), in which the boundary changes", "Ga at the Σ13 (510)[001] symmetric tilt boundary of bcc metals, in which the host changes"], "method": "Plane-wave PAW r²SCAN, at a cutoff of 450 eV, with no spin–orbit coupling, zero-point energy or entropy. The periodic cell has 126 sites and one guest for every 0.76 nm² of the boundary, 9.3 Å from its images. Its size is fixed, and its second boundary, whose atoms are held, is 13.2 Å away. The learned potential PET-MAD proposed forms at the boundary from 22 starts. r²SCAN relaxed 6 of those forms, mostly the likeliest to be lowest. The perfect crystal, in a cell of 128 sites, was searched likewise. The starts had the guest both on sites and in holes, and an atom that it replaces goes to the perfect crystal. A guest beside a vacancy wasn't tried, and a large one may lie lower there. Relaxations ran to 0.015 eV/Å, looser than the program's default, on 6 k-points with a Gaussian smearing of 0.25 eV. Each energy is a single point on 30 k-points, at a smearing of 0.15 eV, with a search for lower electronic states, extrapolated to no smearing. In those the program solves a few k-points and interpolates to the rest, which isn't its default, and the search's trials take a coarser mesh. The other cells' meshes are about as dense. The other methods are such single points on r²SCAN's lowest structures, scaled to their own volume of Mo: PBEsol (300 eV, lengths × 0.9932) and RPBE (300 eV, lengths × 1.008). Neighbours are an element's atoms up to 1.25 times as far as its nearest. A segregation energy is a form's energy less that of the guest's lowest form in the perfect crystal, so a negative one means that the boundary binds it. Whether the guest would dissolve or precipitate isn't tested.", "known_errors": "In our tests on 14 cases in metals, twice the area moved the lowest segregation energy by 0.04 eV on average (6% of the mean size, and at most 0.20 eV), and the change in the work of separation by 0.05 eV on average (5% of the mean size, and at most 0.39 eV). Harder searches on other potentials found a form over 0.05 eV lower, in the bulk or at the boundary, in none of 40 random cases, and on the faces in 1 of 40.", "lab_check": "This sort missed its lab check, of segregation energies in metals. Differences between guests' enthalpies in one metal were off by 0.43 eV, or 139% of their measured size. The median of three of our higher-energy boundaries stood for a polycrystal. Ours is the lowest site's energy at 0 K, while a measurement is made hot, and averages over many sites.", "clean_boundary": {"method": "r²SCAN", "crystal": "bcc", "sigma": 13, "disorientation_deg": 22.62, "energy_J_m2": 1.951, "excess_volume_A": 0.21, "work_of_separation_J_m2": 4.9, "roomiest_hole_radius_A": 2.31, "roomiest_hole_radius_in_the_bulk_A": 1.76, "repeat_in_coincidence_cells": 1, "found_by": "A search of 3,068 trials on interatomic potentials, ranked by the learned PET-MAD, varied the grains' slide, the boundary's number of atoms and its repeat, at the crystal's composition. r²SCAN relaxed the lowest candidates, and this is the lowest of those that ended soundly, or the simplest that ties with it."}, "in_the_perfect_crystal": [{"form": "in place of Mo", "r²SCAN": {"site_without_the_guest": {"neighbours": "14 Mo at a mean 2.91 Å", "Voronoi_volume_A3": 15.6}, "guest_to_neighbours_A": {"Mo": [2.76, 2.76, 2.76, 2.76, 2.76, 2.76, 2.76, 2.76, 3.11, 3.11, 3.11, 3.11, 3.11, 3.11]}, "guest_Voronoi_volume_A3": 15.9, "largest_move_of_the_host_A": 0.04, "guest_Bader_charge_e": -0.21}}], "at_the_boundary": [{"form": "in place of Mo, 1.3 Å from the plane", "such_places_per_nm2": 7.9, "r²SCAN": {"site_without_the_guest": {"neighbours": "10 Mo at a mean 2.78 Å", "Voronoi_volume_A3": 16.1}, "guest_to_neighbours_A": {"Mo": [2.55, 2.63, 2.63, 2.64, 2.65, 2.71, 2.71, 2.8, 3.12, 3.13, 3.14]}, "guest_Voronoi_volume_A3": 15.8, "largest_move_of_the_host_A": 0.1, "guest_Bader_charge_e": -0.36, "segregation_energy_eV": -0.67}}, {"form": "in place of Mo, 2.2 Å from the plane", "such_places_per_nm2": 7.9, "r²SCAN": {"site_without_the_guest": {"neighbours": "12 Mo at a mean 2.89 Å", "Voronoi_volume_A3": 16.5}, "guest_to_neighbours_A": {"Mo": [2.66, 2.66, 2.69, 2.69, 2.83, 2.9, 2.91, 2.98, 2.98, 3.12, 3.12, 3.25]}, "guest_Voronoi_volume_A3": 16.9, "largest_move_of_the_host_A": 0.1, "guest_Bader_charge_e": -0.31, "segregation_energy_eV": -0.35}}, {"form": "in place of Mo, on the plane (the tightest site)", "such_places_per_nm2": 3.95, "r²SCAN": {"site_without_the_guest": {"neighbours": "13 Mo at a mean 2.84 Å", "Voronoi_volume_A3": 15.0}, "guest_to_neighbours_A": {"Mo": [2.66, 2.66, 2.66, 2.67, 2.72, 2.72, 2.73, 2.73, 2.93, 2.93, 3.1, 3.15, 3.15]}, "guest_Voronoi_volume_A3": 15.0, "largest_move_of_the_host_A": 0.09, "guest_Bader_charge_e": -0.28, "segregation_energy_eV": -0.35}}, {"form": "interstitial, on the plane", "such_places_per_nm2": 3.95, "r²SCAN": {"nearest_site_of_the_clean_cell_A": 2.26, "guest_to_neighbours_A": {"Mo": [2.5, 2.5, 2.52, 2.52, 2.52, 2.52, 2.52, 2.53, 3.08]}, "guest_Voronoi_volume_A3": 13.3, "largest_move_of_the_host_A": 0.25, "guest_Bader_charge_e": -0.63, "segregation_energy_eV": -0.21}}, {"form": "in place of Mo, on the plane (the roomiest site)", "such_places_per_nm2": 3.95, "r²SCAN": {"site_without_the_guest": {"neighbours": "15 Mo at a mean 3.09 Å", "Voronoi_volume_A3": 18.9}, "guest_to_neighbours_A": {"Mo": [2.95, 2.95, 2.95, 2.96, 2.96, 2.96, 2.96, 2.96, 3.11, 3.11, 3.19, 3.22, 3.22, 3.55, 3.55]}, "guest_Voronoi_volume_A3": 19.4, "largest_move_of_the_host_A": 0.06, "guest_Bader_charge_e": -0.17, "segregation_energy_eV": -0.18}}, {"form": "in place of Mo, 3.0 Å from the plane", "such_places_per_nm2": 7.9, "r²SCAN": {"site_without_the_guest": {"neighbours": "14 Mo at a mean 2.90 Å", "Voronoi_volume_A3": 15.4}, "guest_to_neighbours_A": {"Mo": [2.67, 2.68, 2.71, 2.71, 2.77, 2.77, 2.82, 2.82, 2.92, 2.98, 3.05, 3.14, 3.14]}, "guest_Voronoi_volume_A3": 15.6, "largest_move_of_the_host_A": 0.08, "guest_Bader_charge_e": -0.25, "segregation_energy_eV": -0.03}}], "lowest_form": {"segregation_energy_eV": {"r²SCAN": -0.67, "PBEsol": -0.58, "RPBE": -0.56}, "agreement": "The methods agree on the sign. In r²SCAN, PBEsol and RPBE the boundary binds the guest. They span 0.11 eV, or 16% of the largest."}, "cohesion": {"method": "The cell is parted at the weakest cut that was found for the clean boundary (others may be as weak) by 13 Å of vacuum, with a dipole correction, and relaxed. The change in the work of separation is the guest's energy on the faces less that in its lowest form at the boundary (Rice and Wang's measure), so a positive one strengthens it and a negative one embrittles it. This is ideal brittle parting, with no plasticity, and it matters only as far as the guest gathers there. r²SCAN relaxed 3 of the potential's forms on the faces.", "lab_check": "This sort passed its lab check, of the sign of a guest's effect on cohesion in metals. Most of those measurements are loose, and the size of the change is unchecked.", "with_the_guest_in_its_lowest_form_on_or_just_under_either_face": {"form": "in place of Mo, in the outermost plane of a face", "r²SCAN": {"site_without_the_guest": {"neighbours": "5 Mo at a mean 2.65 Å"}, "guest_to_neighbours_A": {"Mo": [2.69, 2.69, 2.7, 2.7, 3.01, 3.11, 3.11, 3.12]}, "largest_move_of_the_host_A": 0.09, "guest_Bader_charge_e": -0.34, "change_in_work_function_eV": 0.04, "segregation_energy_eV": -1.84}, "change_in_work_of_separation_eV_per_guest": {"r²SCAN": -1.17, "PBEsol": -1.18, "RPBE": -1.17}, "at_this_coverage": {"r²SCAN": {"J_m2": -0.25, "percent_of_the_clean_work": -5.0}}, "agreement": "The methods agree on the sign. In r²SCAN, PBEsol and RPBE it lowers the work of separation of the boundary. They span 0.01 eV, or 1% of the largest."}, "with_the_guest_left_where_that_cut_finds_it": "the same form"}, "structure": {"about": "The lowest form at the boundary, relaxed in r²SCAN, in Å, from the guest outwards. The boundary is normal to z.", "cell": [[4.726, 8.033, 0.0], [-4.726, 8.033, 0.0], [0.0, 0.0, 26.383]], "atoms": "Ga 0.00 0.00 0.00; Mo 0.00 -0.14 2.55; Mo -1.61 1.29 -1.64; Mo 1.60 1.29 -1.64; Mo 1.57 -1.95 -0.85; Mo -1.58 -1.95 -0.85; Mo -1.57 1.76 1.34; Mo 1.57 1.76 1.34; Mo 0.00 -0.63 -2.73; Mo 0.00 3.11 -0.27; Mo 3.13 -0.10 0.09; Mo -3.14 -0.11 0.10; Mo 0.00 -3.19 1.36; Mo -3.15 -0.09 2.62; Mo 3.17 -0.09 2.62; Mo 0.00 2.49 -3.40; Mo 0.00 -3.70 -2.09; Mo 3.15 -0.64 -2.81; Mo -3.15 -0.64 -2.81; Mo 0.00 3.09 2.94; Mo -1.57 -1.95 3.54; Mo 1.58 -1.95 3.54; Mo -1.56 1.20 4.30; Mo 1.56 1.20 4.30; Mo -1.57 0.62 -4.63; Mo 1.57 0.62 -4.63; Mo 1.57 -2.47 -3.97; Mo -1.57 -2.47 -3.97; Mo -1.58 4.34 -2.09; Mo 1.58 4.35 -2.09; Mo -1.56 -4.91 -0.25; Mo 1.57 -4.92 -0.25; Mo 3.16 2.49 -3.39; Mo -3.16 2.49 -3.39; Mo -1.58 4.91 1.37; Mo 1.58 4.91 1.37; Mo 0.00 -0.67 5.51; Mo 0.00 -1.23 -5.82; Mo -1.57 -4.93 2.95; Mo 1.57 -4.93 2.95; Mo 0.00 -3.73 4.81; Mo 0.00 6.10 -0.83; Mo -3.15 -0.67 5.52; Mo 3.15 -0.67 5.52; Mo 0.00 -6.30 1.35; Mo 0.00 2.45 6.08; Mo 1.58 3.71 -5.23; Mo -1.58 3.71 -5.23; Mo -1.57 4.29 4.80; Mo 1.58 4.29 4.80; Mo 3.15 -1.24 -5.84; Mo -3.15 -1.24 -5.84; Mo 0.00 1.85 -6.51; Mo 0.00 -4.32 -5.24; Mo 0.00 5.56 -3.97; Mo 0.00 -6.80 -1.62; Mo 0.00 6.08 3.54; Mo -3.15 2.46 6.09; Mo 3.15 2.46 6.09; Mo -1.57 -2.50 6.68; Mo 1.58 -2.50 6.68; Mo -3.15 1.86 -6.50; Mo 3.15 1.86 -6.50; Mo -1.57 0.60 7.33; Mo 1.58 0.60 7.33; Mo -1.57 0.02 -7.66; Mo 1.57 0.02 -7.66; Mo -1.57 -3.10 -7.09; Mo 1.57 -3.10 -7.09; Mo 0.00 -6.81 4.33; Mo 0.00 4.93 -7.09; Mo 0.00 -1.26 8.55; Mo 0.00 5.53 6.68; Mo 0.00 -7.41 -4.63; Mo -1.57 3.68 7.94; Mo 1.58 3.68 7.94; Mo 0.00 -1.87 -8.85; Mo 0.00 -4.35 7.94; Mo -1.58 3.08 -8.38; Mo 1.58 3.08 -8.38; Mo -3.15 -1.26 8.55; Mo 3.15 -1.26 8.55; Mo 0.00 1.83 9.21; Mo 3.15 -1.87 -8.86; Mo -3.15 -1.87 -8.86; Mo 0.00 1.30 -9.64; Mo 0.00 -4.95 -8.39; Mo -3.15 1.84 9.21; Mo 3.15 1.84 9.21; Mo -3.15 1.30 -9.64; Mo 3.15 1.30 -9.64; Mo -1.57 -3.12 9.80; Mo 1.58 -3.12 9.80; Mo 0.00 -7.44 7.34; Mo 1.58 0.00 10.37; Mo -1.57 0.00 10.37; Mo 1.58 -0.56 -10.57; Mo -1.58 -0.56 -10.57; Mo 0.00 4.91 9.80; Mo 1.58 -3.76 -10.23; Mo -1.58 -3.76 -10.23; Mo 0.00 -8.01 -7.66; Mo 0.00 4.28 -10.23; Mo -1.57 3.07 11.09; Mo 1.58 3.07 11.09; Mo 0.00 -1.88 11.57; Mo 0.00 -2.40 -11.84; Mo -3.15 -1.88 11.57; Mo 3.15 -1.88 11.57; Mo 0.00 -4.96 11.09; Mo 1.58 2.49 -11.84; Mo -1.58 2.49 -11.84; Mo 0.00 1.29 12.35; Mo 3.15 -2.40 -11.84; Mo -3.15 -2.40 -11.84; Mo 3.15 1.29 12.35; Mo -3.15 1.29 12.35; Mo 0.00 7.48 -10.57; Mo 0.00 -5.54 -11.84; Mo 0.00 -8.03 10.37; Mo 1.58 -0.56 -13.11; Mo -1.58 -0.56 -13.11; Mo 1.58 -3.76 12.94; Mo -1.58 -3.76 12.94; Mo 0.00 4.28 12.94; Mo 0.00 7.48 -13.11"}, "run_times": ["relaxations with the learned potential PET-MAD, which propose the guest's sites, 3 runs (126 to 128 atoms): 99 to 129 s each on 16 vCPUs (AMD EPYC, Intel Xeon).", "r²SCAN relaxation, 12 runs (126 to 129 atoms): 177 to 1,584 s each on 8 vCPUs (AMD EPYC, AMD EPYC 9755, Intel Xeon).", "r²SCAN single point, with a search for lower electronic states, in the DFT code, 10 runs (126 to 128 atoms): 340 to 1,899 s each on 16 vCPUs (AMD EPYC, Intel Xeon).", "PBEsol stresses of the perfect crystal, for its lattice, in the DFT code (1 atoms): 5 s on 16 vCPUs (AMD EPYC).", "PBEsol single point, with a search for lower electronic states, in the DFT code, 3 runs (126 to 128 atoms): 144 to 467 s each on 16 vCPUs (AMD EPYC, Intel Xeon, Intel Xeon 6975P-C).", "RPBE stresses of the perfect crystal, for its lattice, in the DFT code (1 atoms): 4 s on 16 vCPUs (AMD EPYC).", "RPBE single point, with a search for lower electronic states, in the DFT code, 3 runs (126 to 128 atoms): 100 to 271 s each on 16 vCPUs (AMD EPYC, Intel Xeon).", "r²SCAN single point, with a search for lower electronic states, in the DFT code, 2 runs (126 atoms): 40 to 65 s each on one H200.", "PBEsol single point, with a search for lower electronic states, in the DFT code, 2 runs (126 atoms): 19 to 23 s each on one H200.", "RPBE single point, with a search for lower electronic states, in the DFT code, 2 runs (126 atoms): 24 to 25 s each on one H200.", "r²SCAN relaxation (126 atoms): 16 s on one H200.", "r²SCAN relaxation, 4 runs (126 to 127 atoms): 306 to 748 s each on 16 vCPUs (AMD EPYC, Intel Xeon, Intel Xeon 6975P-C).", "PBEsol single point, with a search for lower electronic states, in the DFT code (126 atoms): 27 s on one H100.", "RPBE single point, with a search for lower electronic states, in the DFT code (126 atoms): 37 s on one H100."]}